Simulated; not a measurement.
{"series": "The size of Al on a site of Zr in crystals with a gap, at the charge -1", "what_changes": "the host", "about": "These values are gathered from the members' own records, and the series may have further members that aren't given here. A pair of members is compared in the methods that have both. The methods disagree on it if two put it in opposite orders, each by more than any stated margin, and it's otherwise too close to tell if one is within that margin. Signs are counted likewise. A percentage is null where the mean size is within the margin. Agreement between methods doesn't show that they're right.", "quantities": [{"quantity": "the relaxation volume with the Fermi level tied to the valence band's edge, in Å³", "methods_and_checks": ["Plane-wave PAW DFT, from supercells' stresses, with each method on its own lattice. Against measurements, and as a share of their mean size, HSE06 missed the volumes of 12 dopants in Si, Ge, GaAs and diamond by 20% on average, the pressure shifts of 16 levels in Si, Ge, GaAs and InP by 19%, and the traceless dipoles of 6 defects in Si and diamond by 26%, with every clear sign right. Most of those levels' shifts are largely the band's own. No other host was checked, and so no oxide or nitride."], "members": [{"member": "monoclinic ZrO2", "HSE06": -5.0, "DD-r²SCAN": -3.5, "r²SCAN": -3.6}, {"member": "polar Hf0.5Zr0.5O2 with its cations ordered", "HSE06": -2.3, "DD-r²SCAN": -2.6, "r²SCAN": -2.5}], "agreement": {"margin": 0.7, "all methods": {"on_each_member's_sign": {"agree": 2, "disagree": 0}, "on_each_pair's_order": {"agree": 1, "disagree": 0}}, "DD-r²SCAN against HSE06": {"on_each_member's_sign": {"agree": 2, "disagree": 0}, "on_each_pair's_order": {"agree": 1, "disagree": 0}, "mean_difference": 0.6, "mean_absolute_difference_as_percent_of_the_mean_size": 24.7, "mean_absolute_difference_in_changes_between_members_as_percent_of_their_mean_size": 66.7}, "r²SCAN against HSE06": {"on_each_member's_sign": {"agree": 2, "disagree": 0}, "on_each_pair's_order": {"agree": 1, "disagree": 0}, "mean_difference": 0.6, "mean_absolute_difference_as_percent_of_the_mean_size": 21.9, "mean_absolute_difference_in_changes_between_members_as_percent_of_their_mean_size": 59.3}}}]}